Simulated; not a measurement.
{"formula": "GaAlS3", "space_group": "Pnma", "property": "band gap", "method": {"name": "HSE06, without phonons or spin–orbit coupling, but for the values that name the coupling", "program": "dft", "known_error": "In our tests on 150 semiconductors to which it gave 1 to 4 eV, HSE06 missed the measured gap by 0.3 eV on average, and was up to about 1 eV too narrow in ionic ones."}, "notes": ["HSE06's band edges were sought on its k-mesh, at points where the ground state's bands lie at or near their edges, and where its own levels pointed to a narrower gap. So a place that symmetry doesn't fix is usually taken from those bands, and is only rough.", "Coordinates of k are in the reciprocal axes of the conventional cell."], "values": {"band_gap_eV": 3.81, "gap_type": "indirect, but nearly direct", "valence_top_at": "near k = (0, 0.08, 0)", "conduction_bottom_at": "Γ", "least_direct_gap_eV": 3.83, "least_direct_gap_at": "Γ", "band_gap_with_spin_orbit_eV": 3.81}, "structure": {"cell": {"a": 9.839, "b": 3.57, "c": 11.886}, "sites": [["Ga", "4c", 0.2359, 0.25, 0.2035], ["Al", "4c", 0.3972, 0.25, 0.8901], ["S", "4c", 0.2631, 0.25, 0.3938], ["S", "4c", 0.4056, 0.25, 0.6837], ["S", "4c", 0.427, 0.25, 0.0961]], "relaxed_in": "r²SCAN", "starting_structure": "a guess, made by putting other elements into another crystal's structure, and relaxing or resizing it with learned potentials"}, "ground_state": {"method": "r²SCAN", "program": "dft", "energy_above_hull_meV_per_atom": 0, "band_gap_eV": 3.22, "magnetic_order": "none"}, "notes_on_the_results": {"notes": ["At their nearest, the two edges' k-points lie 0.15 Å⁻¹ apart.", "Spin–orbit coupling doesn't change the gap in r²SCAN on this structure, and so is taken not to change HSE06's."]}, "run_times": {"this_property": ["HSE06 single point with band energies (20 atoms, 12 k-points, bands at 6 k-points): 20 s on 16 vCPUs (AMD EPYC).", "r²SCAN+SOC single point with band energies (20 atoms, 24 k-points, with a search for the band edges over many further k-points): 24 s on 16 vCPUs (AMD EPYC).", "Together these used 12 vCPU-minutes.", "Of these, the runs added for a study of the band edges with spin–orbit coupling (methods run: r²SCAN+SOC) used 6.4 vCPU-minutes.", "A calculation may also rest on runs that weren't added for it."]}}